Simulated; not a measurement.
{"material": "Pm-3m Pd₃Sn(100) on I4/mmm Ba₄As₂O(001)", "family": "metals on semiconductors and insulators", "design": {"substrate": "Ba4As2O", "film": "Pd3Sn", "fit": 1}, "method": "One abrupt interface between two stoichiometric slabs in vacuum, at 0 K, with the film strained to the substrate. Indices are on the axes of each space group's standard setting. Each crystal was relaxed beforehand in r²SCAN+rVV10 in VASP. The learned potential PET-MAD ranked its faces and endings, and with D3 chose the arrangement, and but for magnetic metals and some other magnets set the film's thinning and inner displacements and each slab's far face, which DFT holds as they are. r²SCAN+rVV10 in our DFT code (PAW, 480 eV, dipole correction) relaxed up to 6 Å on each side of the interface, and the same atoms of each slab alone, for up to three pairs of endings. The values are those of the pair with the highest work of separation less the cost of its two cuts, which is the potential's less what the bare slabs gain in DFT. Band edges are those of the unstrained bulk crystals in HSE06, plus any spin–orbit shift from r²SCAN in VASP, lined up by the atoms' potentials in each slab's middle, and followed to the interface along any field there.", "check_against_measurements": {"summary": "The barriers were compared with published measurements on 249 pairs, whatever face was measured and with a pair's two barriers related by its measured gap, and were 0.45 eV off for electrons and 0.53 for holes (root mean square), with the largest misses on wide gaps. Their differences between two substrates under one metal beat predicting none, though for electrons only narrowly without the gaps of over 5 eV, but those between two metals on one substrate didn't: they were 0.44 eV off against 0.38, though 70% of those measured at 0.2 eV or more had the right sign. The works were compared with those of 62 pairs, mostly from liquid drops on ceramics or glass and then raised by 28% (the median by which the solid metals' calculated surface energies exceed their liquids' measured surface tensions), and were 0.76 J/m² too high on average, most of all on nitrides, SiC and diamond, and their differences were worse than predicting none (1.04 against 0.54 J/m²). The dipole is unchecked. Where two metals' barriers were calculated to differ by 0.65 eV or more, the measured difference was typically a third of that, so a ranking of metals is the calculation's, and may not hold in real contacts. The 25 electron barriers that were calculated at 0.6 eV or less, with 1.5 eV or more for holes, were 0.5 eV too low on average. About a fifth of the library was added after this comparison: most of its magnets, ordered alloys and semimetals, every crystal of over 24 atoms, and those with Pr, Nd or a noble gas. Eleven electron barriers with those metals, seven of them Cr's, were then 0.77 eV off, or 0.43 without Cr on BN, which was 2.2 eV too low. Three more were stopped unfinished.", "properties": {"electron barrier": {"bar": "missed, with an error in a change of substrate of 0.63 eV, against a bar of 0.40 and 1.31 for predicting no change", "least_change_taken_as_resolved": "0.65 eV"}, "hole barrier": {"bar": "missed, with an error in a change of substrate of 0.80 eV, against a bar of 0.40 and 1.71 for predicting no change", "least_change_taken_as_resolved": "0.8 eV"}}, "failed": {"a barrier's change between two metals on one substrate": "an error of 0.44 eV, against a bar of 0.40 and 0.38 for predicting no change", "work of separation": "an error in a change of 1.04 J/m², against a bar of 0.45 and 0.54 for predicting no change"}}, "known_limit": "Against measurements of liquid metals on crystals with a gap, this method's works of separation did worse than predicting no change. They are those of ideal, clean faces, and can be many times the measured ones, above all on diamond, SiC and nitrides. Our DFT code often warns that a k-mesh, which is shifted off Γ, lacks the crystal's symmetry. For 107 bulk crystals with that warning, the HSE06 gaps were within 0.1 eV of VASP's. Its effect on the slabs is untested.", "warnings": ["Nothing tests how far the two crystals would react in time, or whether this interface could be grown. Other faces, endings or oxygen contents can give very different values."], "substrate": {"formula": "Ba4As2O", "space_group": "I4/mmm", "lattice_lengths_A": [5.136, 5.136, 17.242], "face": "(001)", "cells_in_the_ending": 1, "outer_planes_before_relaxing": "Ba, As at 0.7 Å", "on_the_relaxed_bare_face": "each element's outermost atom lies at a depth of 0.0 Å for Ba, 0.7 Å for As and 2.5 Å for O", "hse06_gap_eV": 1.13, "r2scan_rvv10_gap_without_spin_orbit_coupling_eV": 0.94, "spin_orbit_coupling_included": true, "bare_ionisation_energy_eV": 3.28, "bare_electron_affinity_eV": 2.15}, "film": {"formula": "Pd3Sn", "space_group": "Pm-3m", "lattice_lengths_A": [3.993, 3.993, 3.993], "face": "(100)", "cells_in_the_ending": 1, "outer_planes_before_relaxing": "Pd₂, PdSn at 2.0 Å", "on_the_relaxed_bare_face": "each element's outermost atom lies at a depth of 0.0 Å for Pd and 1.8 Å for Sn", "note": "The lattice lengths are the unstrained crystal's, and the bare levels the strained film's.", "bare_work_function_eV": 5.01}, "fit": "8 cells of Pd₃Sn(100) on 5 of Ba₄As₂O(001), with [01-1] along [2-10], in 131.9 Å² and 201 atoms; the film is strained by +1.7% and +1.7% in the plane and −1.9% along its normal", "values": {"electron_barrier_eV": 0.28, "hole_barrier_eV": 0.86, "work_of_separation_J_per_m2": 1.57, "shortest_distance_across_A": 2.53, "interface_dipole_eV": 2.59}, "standard_errors": {}, "definitions": {"electron_barrier_eV": "The substrate's conduction edge less the Fermi level.", "hole_barrier_eV": "The Fermi level less the substrate's valence edge.", "work_of_separation_J_per_m2": "The energy to part the interface into two relaxed slabs, with the film still strained.", "shortest_distance_across_A": "The shortest distance between an atom of the substrate and one of the film.", "interface_dipole_eV": "How far joining raises the film's levels against the substrate's, from where a common vacuum level puts them."}, "search": ["the learned potential PET-MAD, with D3's dispersion, relaxed 32 placings of 2 pairs of endings, and has a work of separation of 1.65 J/m² for this one", "Ba₄As₂O ends, before relaxing and in one cell of its face, in Ba, As at 0.7 Å", "Pd₃Sn ends, before relaxing and in one cell of its face, in Pd₂, PdSn at 2.0 Å"], "other_endings": ["in the same DFT with Pd₃Sn ending in PdSn, Pd₂ at 2.0 Å, which ranks 0.67 J/m² behind: electron barrier 0.28 eV, hole barrier 0.85 eV, dipole +1.69 eV and work of separation 0.87 J/m², with a bare work function of 4.12 eV for Pd₃Sn and Pd–As nearest across (its joined cell's furthest atom, of Pd, moved 0.43 Å)"], "bonding": "shortest distance across 2.53 Å (Pd–As, the film's atom first); contacts within 1.17 times their covalent radii and 0.7 Å of both atoms' shortest: Pd–As 7.6 per nm² at 2.53–2.87 Å, Pd–Ba 10.6 per nm² at 2.65–3.23 Å", "structure": {"cell_A": [[5.136, 10.272, 0.0], [-10.272, 5.136, 0.0], [0.0, 0.0, 48.0]], "symbols": "Ba As Ba Ba O As Ba Ba As Ba Ba O As Ba Ba As Ba Ba O As Ba Ba As Ba Ba O As Ba Ba As Ba Ba O As Ba Ba As Ba Ba O As Ba Ba As Ba Ba O As Ba Ba As Ba Ba O As Ba Ba As Ba Ba O As Ba Ba As Ba Ba O As Ba Ba As Ba Ba O As Ba Ba As Ba Ba O As Ba Ba As Ba Ba O As Ba Ba As Ba Ba O As Ba Ba As Ba Ba O As Ba Pd Sn Pd Pd Pd Sn Pd Pd Pd Sn Pd Pd Pd Sn Pd Pd Pd Sn Pd Pd Pd Sn Pd Pd Pd Sn Pd Pd Pd Sn Pd Pd Pd Sn Pd Pd Pd Sn Pd Pd Pd Sn Pd Pd Pd Sn Pd Pd Pd Sn Pd Pd Pd Sn Pd Pd Pd Sn Pd Pd Pd Sn Pd Pd Pd Sn Pd Pd Pd Sn Pd Pd Pd Sn Pd Pd Pd Sn Pd Pd Pd Sn Pd Pd Pd Sn Pd Pd Pd Sn Pd Pd Pd Sn Pd Pd", "substrate_atoms": 105, "positions_from_the_learned_potential_A": [[-5.13, 5.15, 6.5], [-2.57, 7.7, 7.23], [-2.57, 5.14, 9.48], [-5.14, 7.71, 9.48], [-5.13, 5.14, 9.07], [-2.57, 7.7, 11.97], [-5.14, 5.14, 12.65], [-2.57, 7.7, 15.23], [-5.14, 5.14, 15.91], [-5.14, 7.7, 18.25], [-2.57, 5.14, 18.25], [-2.57, 7.7, 18.25], [-5.14, 5.14, 20.59], [-2.57, 7.7, 21.27], [-5.14, 5.14, 23.85], [-2.57, 7.7, 24.53], [-2.55, 5.03, 26.69], [-5.2, 7.69, 26.82], [-5.12, 5.14, 26.64], [-2.63, 7.84, 30.02], [-4.92, 5.15, 29.62], [-5.13, 10.29, 6.5], [-2.57, 12.84, 7.23], [-2.57, 10.27, 9.48], [-5.14, 12.85, 9.48], [-5.13, 10.28, 9.07], [-2.57, 12.84, 11.97], [-5.14, 10.27, 12.65], [-2.57, 12.84, 15.23], [-5.14, 10.27, 15.91], [-5.14, 12.84, 18.25], [-2.57, 10.27, 18.25], [-2.57, 12.84, 18.25], [-5.14, 10.27, 20.59], [-2.57, 12.84, 21.27], [-5.14, 10.27, 23.85], [-2.57, 12.84, 24.53], [-2.59, 10.29, 26.84], [-5.16, 12.85, 26.87], [-5.14, 10.25, 26.63], [-2.61, 12.78, 29.22], [-5.24, 10.29, 29.64], [0.0, 0.01, 6.5], [-7.71, 7.7, 7.23], [-7.71, 5.14, 9.48], [-0.0, 2.57, 9.48], [-10.27, 5.14, 9.07], [-7.7, 7.7, 11.97], [0.0, 0.0, 12.65], [-7.7, 7.7, 15.23], [0.0, 0.0, 15.91], [0.0, 2.57, 18.25], [-7.7, 5.14, 18.25], [-7.7, 7.7, 18.25], [0.0, 0.0, 20.59], [-7.7, 7.7, 21.27], [0.0, 0.0, 23.85], [-7.7, 7.7, 24.53], [-7.71, 5.11, 26.94], [0.04, 2.55, 26.98], [-0.0, 0.01, 26.61], [-7.64, 7.6, 29.35], [5.07, 10.19, 29.73], [0.0, 5.15, 6.5], [2.56, 7.7, 7.23], [2.57, 5.14, 9.48], [-0.0, 7.71, 9.48], [0.0, 5.14, 9.07], [2.57, 7.7, 11.97], [0.0, 5.14, 12.65], [2.57, 7.7, 15.23], [0.0, 5.14, 15.91], [0.0, 7.7, 18.25], [2.57, 5.14, 18.25], [2.57, 7.7, 18.25], [0.0, 5.14, 20.59], [2.57, 7.7, 21.27], [0.0, 5.14, 23.85], [2.57, 7.7, 24.53], [-7.71, 10.24, 26.85], [0.08, 7.73, 26.71], [0.0, 5.15, 26.64], [2.48, 7.77, 29.18], [-0.06, 5.36, 29.62], [0.0, 10.29, 6.5], [-2.57, 2.57, 7.23], [2.57, 10.27, 9.48], [-5.14, 2.57, 9.48], [0.0, 10.28, 9.07], [-2.57, 2.57, 11.97], [0.0, 10.27, 12.65], [-2.57, 2.57, 15.23], [0.0, 10.27, 15.91], [-5.14, 2.57, 18.25], [2.57, 10.27, 18.25], [-2.57, 2.57, 18.25], [0.0, 10.27, 20.59], [-2.57, 2.57, 21.27], [0.0, 10.27, 23.85], [-2.57, 2.57, 24.53], [2.58, 10.32, 26.88], [-0.04, 12.84, 26.87], [-0.01, 10.28, 26.61], [-2.43, 2.66, 29.33], [0.01, 10.31, 29.65], [2.48, 5.3, 41.5], [-0.08, 6.59, 41.47], [1.84, 7.23, 39.59], [0.56, 4.66, 39.59], [2.48, 5.3, 37.64], [-0.09, 6.58, 37.6], [1.85, 7.21, 35.74], [0.52, 4.64, 35.66], [2.48, 5.32, 33.81], [-0.09, 6.57, 33.72], [1.92, 7.16, 31.58], [0.56, 4.58, 32.1], [-0.08, 0.17, 41.5], [-2.65, 1.45, 41.47], [-0.72, 2.09, 39.59], [3.13, 9.8, 39.59], [-0.09, 0.17, 37.64], [-2.65, 1.45, 37.6], [-0.72, 2.1, 35.67], [3.12, 9.82, 35.65], [-0.03, 0.22, 33.59], [-2.52, 1.47, 33.7], [-0.89, 2.17, 31.6], [3.04, 9.71, 31.8], [-6.5, 6.59, 41.5], [1.2, 2.73, 41.47], [-7.14, 8.51, 39.59], [-8.43, 5.94, 39.59], [-6.51, 6.59, 37.64], [1.2, 2.73, 37.6], [-7.16, 8.54, 35.71], [-8.43, 5.94, 35.68], [-6.52, 6.73, 33.73], [1.2, 2.65, 33.71], [-7.16, 8.67, 31.63], [-8.36, 6.2, 31.61], [-2.65, 7.87, 41.5], [-5.22, 9.15, 41.47], [-3.29, 9.8, 39.59], [-4.58, 7.23, 39.59], [-2.66, 7.87, 37.64], [-5.22, 9.15, 37.6], [-3.31, 9.78, 35.71], [-4.58, 7.22, 35.69], [-2.68, 7.86, 33.76], [-5.21, 9.14, 33.71], [-3.17, 9.79, 31.76], [-4.6, 7.33, 31.74], [-3.94, 11.72, 41.5], [3.77, 7.87, 41.47], [-4.58, 13.65, 39.59], [-5.86, 11.08, 39.59], [-3.94, 11.72, 37.64], [3.77, 7.87, 37.6], [-4.6, 13.65, 35.65], [-5.83, 11.1, 35.66], [-3.74, 11.69, 33.76], [3.75, 7.98, 33.72], [-4.42, 13.56, 31.83], [-5.84, 11.16, 32.12], [-5.22, 2.74, 41.5], [-7.79, 4.02, 41.47], [-5.86, 4.66, 39.59], [-2.01, 12.36, 39.59], [-5.23, 2.73, 37.64], [-7.79, 4.02, 37.6], [-5.88, 4.7, 35.68], [-1.99, 12.38, 35.75], [-5.28, 2.77, 33.8], [-7.85, 4.02, 33.75], [-6.01, 4.67, 32.03], [-1.92, 12.38, 31.59], [-1.37, 4.02, 41.5], [-3.94, 5.3, 41.47], [-2.01, 5.95, 39.59], [-3.29, 3.38, 39.59], [-1.37, 4.02, 37.64], [-3.94, 5.3, 37.6], [-2.02, 5.94, 35.68], [-3.33, 3.36, 35.71], [-1.53, 4.01, 33.73], [-3.98, 5.29, 33.68], [-2.14, 5.92, 31.77], [-3.41, 3.32, 31.63], [1.2, 9.16, 41.5], [-1.37, 10.44, 41.47], [0.56, 11.08, 39.59], [-0.73, 8.51, 39.59], [1.19, 9.15, 37.64], [-1.37, 10.44, 37.6], [0.57, 11.06, 35.64], [-0.74, 8.51, 35.7], [1.17, 8.96, 33.75], [-1.38, 10.4, 33.73], [0.6, 11.09, 32.16], [-0.72, 8.36, 31.78]], "relaxed_positions_A": [[-5.13, 5.15, 6.5], [-2.57, 7.7, 7.23], [-2.57, 5.14, 9.48], [-5.14, 7.71, 9.48], [-5.13, 5.14, 9.07], [-2.57, 7.7, 11.97], [-5.14, 5.14, 12.65], [-2.57, 7.7, 15.23], [-5.14, 5.14, 15.91], [-5.14, 7.7, 18.25], [-2.57, 5.14, 18.25], [-2.57, 7.7, 18.25], [-5.14, 5.14, 20.59], [-2.57, 7.7, 21.27], [-5.14, 5.14, 23.85], [-2.57, 7.7, 24.53], [-2.54, 5.05, 26.72], [-5.19, 7.69, 26.81], [-5.12, 5.15, 26.59], [-2.62, 7.83, 30.04], [-4.94, 5.08, 29.61], [-5.13, 10.29, 6.5], [-2.57, 12.84, 7.23], [-2.57, 10.27, 9.48], [-5.14, 12.85, 9.48], [-5.13, 10.28, 9.07], [-2.57, 12.84, 11.97], [-5.14, 10.27, 12.65], [-2.57, 12.84, 15.23], [-5.14, 10.27, 15.91], [-5.14, 12.84, 18.25], [-2.57, 10.27, 18.25], [-2.57, 12.84, 18.25], [-5.14, 10.27, 20.59], [-2.57, 12.84, 21.27], [-5.14, 10.27, 23.85], [-2.57, 12.84, 24.53], [-2.58, 10.27, 26.88], [-5.14, 12.85, 26.81], [-5.13, 10.26, 26.58], [-2.6, 12.8, 29.18], [-5.28, 10.28, 29.63], [0.0, 0.01, 6.5], [-7.71, 7.7, 7.23], [-7.71, 5.14, 9.48], [-0.0, 2.57, 9.48], [-10.27, 5.14, 9.07], [-7.7, 7.7, 11.97], [0.0, 0.0, 12.65], [-7.7, 7.7, 15.23], [0.0, 0.0, 15.91], [0.0, 2.57, 18.25], [-7.7, 5.14, 18.25], [-7.7, 7.7, 18.25], [0.0, 0.0, 20.59], [-7.7, 7.7, 21.27], [0.0, 0.0, 23.85], [-7.7, 7.7, 24.53], [-7.71, 5.11, 26.93], [0.06, 2.56, 26.97], [0.0, 0.02, 26.57], [-7.63, 7.57, 29.37], [5.05, 10.19, 29.71], [0.0, 5.15, 6.5], [2.56, 7.7, 7.23], [2.57, 5.14, 9.48], [-0.0, 7.71, 9.48], [0.0, 5.14, 9.07], [2.57, 7.7, 11.97], [0.0, 5.14, 12.65], [2.57, 7.7, 15.23], [0.0, 5.14, 15.91], [0.0, 7.7, 18.25], [2.57, 5.14, 18.25], [2.57, 7.7, 18.25], [0.0, 5.14, 20.59], [2.57, 7.7, 21.27], [0.0, 5.14, 23.85], [2.57, 7.7, 24.53], [-7.7, 10.28, 26.78], [0.06, 7.73, 26.75], [0.0, 5.15, 26.58], [2.5, 7.76, 29.13], [0.04, 5.33, 29.62], [0.0, 10.29, 6.5], [-2.57, 2.57, 7.23], [2.57, 10.27, 9.48], [-5.14, 2.57, 9.48], [0.0, 10.28, 9.07], [-2.57, 2.57, 11.97], [0.0, 10.27, 12.65], [-2.57, 2.57, 15.23], [0.0, 10.27, 15.91], [-5.14, 2.57, 18.25], [2.57, 10.27, 18.25], [-2.57, 2.57, 18.25], [0.0, 10.27, 20.59], [-2.57, 2.57, 21.27], [0.0, 10.27, 23.85], [-2.57, 2.57, 24.53], [2.58, 10.31, 26.84], [-0.03, 12.84, 26.77], [-0.02, 10.28, 26.57], [-2.43, 2.65, 29.29], [0.02, 10.42, 29.65], [2.47, 5.31, 41.5], [-0.09, 6.59, 41.47], [1.83, 7.23, 39.59], [0.55, 4.66, 39.58], [2.47, 5.31, 37.64], [-0.1, 6.59, 37.6], [1.84, 7.21, 35.75], [0.51, 4.65, 35.67], [2.47, 5.33, 33.84], [-0.11, 6.6, 33.71], [1.96, 7.18, 31.57], [0.53, 4.62, 32.13], [-0.1, 0.17, 41.5], [-2.66, 1.45, 41.47], [-0.74, 2.1, 39.59], [3.11, 9.8, 39.58], [-0.1, 0.17, 37.64], [-2.67, 1.45, 37.6], [-0.73, 2.1, 35.69], [3.11, 9.82, 35.66], [-0.04, 0.23, 33.66], [-2.52, 1.5, 33.68], [-0.84, 2.18, 31.64], [3.03, 9.77, 31.85], [-6.52, 6.59, 41.5], [1.19, 2.74, 41.47], [-7.16, 8.52, 39.59], [-8.44, 5.95, 39.58], [-6.52, 6.59, 37.64], [1.19, 2.73, 37.6], [-7.17, 8.54, 35.72], [-8.43, 5.94, 35.68], [-6.5, 6.72, 33.75], [1.21, 2.64, 33.68], [-7.22, 8.68, 31.66], [-8.35, 6.11, 31.64], [-2.66, 7.87, 41.5], [-5.23, 9.16, 41.47], [-3.3, 9.8, 39.59], [-4.59, 7.23, 39.58], [-2.67, 7.87, 37.64], [-5.23, 9.15, 37.6], [-3.32, 9.78, 35.72], [-4.59, 7.22, 35.7], [-2.69, 7.85, 33.75], [-5.21, 9.13, 33.69], [-3.14, 9.8, 31.72], [-4.63, 7.36, 31.7], [-3.95, 11.73, 41.5], [3.76, 7.87, 41.47], [-4.59, 13.65, 39.59], [-5.87, 11.08, 39.58], [-3.95, 11.73, 37.64], [3.75, 7.87, 37.6], [-4.61, 13.65, 35.66], [-5.84, 11.1, 35.67], [-3.77, 11.67, 33.77], [3.72, 7.97, 33.71], [-4.51, 13.56, 31.88], [-5.84, 11.14, 32.12], [-5.23, 2.74, 41.5], [-7.8, 4.02, 41.47], [-5.87, 4.67, 39.59], [-2.02, 12.37, 39.58], [-5.24, 2.74, 37.64], [-7.8, 4.02, 37.6], [-5.89, 4.7, 35.69], [-2.01, 12.38, 35.75], [-5.3, 2.77, 33.83], [-7.87, 4.01, 33.72], [-5.96, 4.68, 32.05], [-1.94, 12.43, 31.59], [-1.38, 4.02, 41.5], [-3.95, 5.3, 41.47], [-2.02, 5.95, 39.59], [-3.31, 3.38, 39.58], [-1.39, 4.02, 37.64], [-3.95, 5.3, 37.6], [-2.03, 5.95, 35.7], [-3.34, 3.36, 35.72], [-1.52, 4.04, 33.77], [-3.95, 5.28, 33.66], [-2.16, 5.9, 31.73], [-3.42, 3.27, 31.65], [1.19, 9.16, 41.5], [-1.38, 10.44, 41.47], [0.55, 11.09, 39.59], [-0.74, 8.51, 39.58], [1.18, 9.16, 37.64], [-1.38, 10.44, 37.6], [0.56, 11.06, 35.65], [-0.76, 8.51, 35.71], [1.15, 8.97, 33.78], [-1.42, 10.39, 33.72], [0.57, 11.07, 32.19], [-0.71, 8.34, 31.74]], "largest_force_eV_per_A": 0.016}, "run_times": ["structure search with the learned potential PET-MAD and D3 (201 atoms): 386 s on 16 vCPUs (AMD EPYC).", "r²SCAN+rVV10 potentials and edges of a bulk crystal in our DFT code (7 atoms): 6 s on 16 vCPUs (AMD EPYC).", "HSE06 band edges of a bulk crystal in our DFT code (7 atoms): 10 s on 16 vCPUs (AMD EPYC).", "r²SCAN+rVV10 relaxation of a slab in our DFT code, 5 runs (96 to 201 atoms): 135 to 1,415 s each on 16 vCPUs (Intel Xeon).", "r²SCAN+rVV10 single point of a slab in our DFT code, 2 runs (201 atoms): 1,026 to 1,074 s each on 60 vCPUs (Intel Xeon).", "r²SCAN+rVV10 single point of a slab in our DFT code, 3 runs (96 to 105 atoms): 264 to 745 s each on 16 vCPUs (Intel Xeon)."]}